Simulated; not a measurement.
{"formula": "Al(TeO3)F", "space_group": "P2_1/c", "property": "orbital make-up of the electronic states", "method": {"name": "r²SCAN, with Löwdin's projections of the states", "program": "our DFT code", "known_error": "In our tests on 61 crystals, our DFT code and VASP agreed within 0.05 eV on a centre and 1 point on a share nine times in ten, but another choice of orbitals often changes a share by 10 to 60% of itself, and typically moves a centre by 0.1 eV, or by 0.3 for an early metal's d and 0.7 for a metal's p."}, "notes": ["Our DFT code projects the states on free atoms' orbitals, made orthogonal by Löwdin's method, and our own script averages over energy, so counts and shares are approximate.", "A shell's centre is the mean energy of the middle 80% of its filled states, over all its element's atoms, and its marks are the means around their 10% and 90% points. Its count includes its share of the bonds, so a formally empty shell has one too.", "What a shell has below the lowest energy that is counted, as in the 2s bands of N, O and F, is left out, so its count can be short.", "Energies are from the valence-band top, and states are counted down to −12 eV, or −17 for Te 5s. A shell may have gaps between its marks, so its centre is a mean and needn't be a level. Weight in a distant band can pull a mark far out, and the centre too.", "The shares of the highest filled and the lowest empty state are means over any states that are degenerate with them. Those within 0.3 eV can differ, since a flatter band nearby can outweigh that state.", "The rest of the states lies in shells that aren't named, such as most elements' outer s, or in no orbital, as between the atoms.", "These states are calculated without spin–orbit coupling, which would split Te 5p.", "The remaining notes are on the crystal's structure and ground state.", "The gap in r²SCAN is typically 20 to 30% too narrow, by our tests.", "With spin–orbit coupling a gap in r²SCAN is usually too narrow, so it needn't be nearer the real one than the gap without."], "structure": {"cell": {"a": 5.051, "b": 4.874, "c": 12.365, "beta": 106.39}, "sites": [["Al", "4e", 0.1043, 0.2466, 0.0669], ["Te", "4e", 0.3225, 0.1925, 0.8316], ["O", "4e", 0.0752, 0.0758, 0.696], ["O", "4e", 0.1102, 0.0627, 0.9296], ["O", "4e", 0.4507, 0.1245, 0.1504], ["F", "4e", 0.226, 0.5596, 0.0105]], "relaxed_in": "r²SCAN", "starting_structure": "a guess, made by putting other elements into another crystal's structure, and relaxing or resizing it with learned potentials"}, "values": {"filled_shells": {"Al 3p": {"electrons_per_atom": 0.6, "centre_eV": -4.7, "lower_mark_eV": -6.9, "upper_mark_eV": -2.1}, "Te 5s": {"electrons_per_atom": 1.4, "centre_eV": -7.8, "lower_mark_eV": -10.2, "upper_mark_eV": -0.5}, "Te 5p": {"electrons_per_atom": 1.8, "centre_eV": -4.22, "lower_mark_eV": -6.3, "upper_mark_eV": -0.8}, "O 2p": {"electrons_per_atom": 5.1, "centre_eV": -2.82, "lower_mark_eV": -6.4, "upper_mark_eV": -0.8}, "F 2p": {"electrons_per_atom": 5.7, "centre_eV": -4.58, "lower_mark_eV": -6.5, "upper_mark_eV": -2.7}}, "shares_within_0.3_eV_of_the_valence_band_top_percent": {"O 2p": 67, "Te 5s": 13, "Te 5p": 13, "F 2p": 2, "Al 3p": 1, "the rest": 3}, "shares_within_0.3_eV_of_the_conduction_band_bottom_percent": {"Te 5p": 62, "O 2p": 17, "Al 3p": 2, "F 2p": 1, "the rest": 17}, "shares_of_the_highest_filled_state_percent": {"O 2p": 70, "Te 5s": 13, "Te 5p": 13, "F 2p": 1, "the rest": 3}, "shares_of_the_lowest_empty_state_percent": {"Te 5p": 61, "O 2p": 17, "Al 3p": 3, "F 2p": 1, "Te 5s": 1, "the rest": 18}}, "ground_state": {"method": "r²SCAN", "program": "our DFT code", "energy_above_hull_meV_per_atom": 0, "magnetic_order": "none"}, "run_times": {"this_property": ["Our DFT code, r²SCAN single point with density of states (24 atoms, 75 k-points, 660-point k-mesh for the density of states): 45 s on 16 vCPUs (AMD EPYC)."]}}